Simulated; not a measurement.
{"formula": "Sr8RuIr3O16", "space_group": "I-4", "property": "magnetic ground state among collinear orders", "method": {"name": "r²SCAN", "program": "dft", "known_error": "On oxides and halides that come out as metals without a U in our tests, it told rightly whether a magnet has a net moment or is an antiferromagnet in 25 of 44, and gave moments to 32 of 38 that have no magnetic order. Its competing phases and elements may have used any of our builds. Put on one zero, their energies agreed within 0.13 meV per atom in nine of ten, but about one magnetic run in fifty ended in another state."}, "notes": ["The moments are spins alone, and a site's is that within a sphere whose radius is about 0.4 of its atom's shortest bond. That holds only a third to three quarters of a 4d or 5d ion's spin.", "A label such as Ir2 counts that element's sites, in the structure's order.", "The values with spin–orbit coupling rest on a further run, with no atom moved and the spins started along c. All the others leave it out.", "Without a U, r²SCAN can turn an insulating oxide or halide with moments into a metal.", "The magnetic orders were compared without spin–orbit coupling, which is strong on Ru and Ir, and can change which is lowest.", "r²SCAN can give a metal moments that are too large, or that the real one lacks, and can choose the wrong order."], "caution": "Some of these results are doubtful; see the notes after them.", "values": {"magnetic_order": "antiferromagnetic", "kind_of_order_is_decided_in_this_method": false, "net_moment_μB_per_formula_unit": 0.0, "site_moments_μB": {"Ru": [1.24, -1.24], "Ir2": [0.35, -0.35], "Ir3": [0.35, -0.35], "O5": [0.12, -0.12, 0.04, -0.04], "O6": [0.14, -0.14]}, "with_spin_orbit": {"sizes_of_spin_moments_μB": {"Ru": 1.21, "Ir": 0.0}}, "without_it_on_the_same_k_points": {"sizes_of_spin_moments_μB": {"Ru": 1.24, "Ir": {"from": 0.0, "to": 0.35}}}, "list_of_orders": [{"order": "spins opposed in half of the Ir2–Ir3 pairs at 3.87 Å, 3/4 of the Ir2–Ru pairs at 7.02 Å and 1/4 of the Ir3–Ru pairs at 7.02 Å", "energy_meV_per_magnetic_atom": -4.1}, {"order": "spins opposed in half of the Ir2–Ir3 pairs at 3.87 Å, 1/4 of the Ir2–Ru pairs at 7.02 Å and 1/4 of the Ir3–Ru pairs at 7.02 Å", "energy_meV_per_magnetic_atom": -4.1}, {"order": "the ground state's order (spins opposed in half of the Ir2–Ir3 pairs at 3.87 Å, 3/4 of the Ir2–Ru pairs at 7.02 Å and 3/4 of the Ir3–Ru pairs at 7.02 Å)", "energy_meV_per_magnetic_atom": -4.1}, {"order": "parallel spins (0.5 μB on Ir)", "energy_meV_per_magnetic_atom": 0}]}, "structure": {"cell": {"a": 5.47, "c": 25.885}, "sites": [["Sr", "4e", 0, 0, 0.1755], ["Sr", "4e", 0, 0, 0.3247], ["Sr", "4f", 0, 0.5, 0.0744], ["Sr", "4f", 0, 0.5, 0.5744], ["Ru", "2a", 0, 0, 0], ["Ir", "2b", 0, 0, 0.5], ["Ir", "2c", 0, 0.5, 0.25], ["Ir", "2d", 0, 0.5, 0.75], ["O", "4e", 0, 0, 0.0794], ["O", "4e", 0, 0, 0.4195], ["O", "4f", 0, 0.5, 0.1702], ["O", "4f", 0, 0.5, 0.6703], ["O", "8g", 0.193, 0.193, 0.25], ["O", "8g", 0.2033, 0.2895, 0]], "relaxed_in": "r²SCAN", "starting_structure": "a guess, made by putting other elements into another crystal's structure, and relaxing or resizing it with learned potentials"}, "ground_state": {"method": "r²SCAN", "program": "dft", "energy_above_hull_meV_per_atom": 3}, "notes_on_the_results": {"notes": ["By their coarse meshes of k-points, the list's energies can be several meV off.", "The magnetic order is undecided, since the lowest states are too close to rank with confidence. One of them has a net moment of 1.1 μB per formula unit, and the values are for another. Spins are opposed in half of the Ir2–Ir3 pairs at 3.87 Å and in half of the Ir2–Ir2 pairs at 5.47 Å. The spins form alternating (101) layers, 1.3 to 2.7 Å apart. The pairs that O bridges at over 140° are Ir–O–Ir at 3.87 Å (154°), half opposed.", "This is the lowest state found from 24 collinear starts. The list's distances and energies, per magnetic atom, are from rougher runs with fewer k-points, on the structure relaxed from parallel spins. With the two compared states relaxed and with the full k-points, this state lies 6.7 meV per magnetic atom below parallel spins. The order that is lowest in the list has no final run to set against this one, so the pattern of the opposed spins is in doubt. The list leaves out further states, from −4.0 up. The atoms that count as magnetic here are all of the Ru and 2/3 of the Ir.", "In its magnetic order, a distortion shifts atoms by up to 0.01 Å, which is averaged out in the structure that is given.", "Spin–orbit coupling takes the ground state's density of states at the Fermi level from 0.04 to 0.19 per eV per atom."]}}